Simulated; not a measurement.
{"formula": "Ca6PtO8", "space_group": "Fm-3m", "property": "infrared spectrum", "method": {"name": "r²SCAN, from the harmonic vibrations at Γ and the Born charges", "program": "dft", "known_error": "In our tests of r²SCAN on 200 measured infrared and Raman lines of 41 crystals, half of the frequencies were within 1.6% and nine in ten within 7%, soft ones worst, but no intensity was compared with a measurement."}, "notes": ["By symmetry, the optical modes are A1g + Eg + 2T2g, seen in Raman spectra alone; 6T1u, seen in infrared spectra alone; and A2u + Eu + T1g + 3T2u, seen in neither.", "Only a few kinds of bond are examined in naming a mode's motion, so it may also stretch others.", "The lines are at their harmonic, transverse frequencies. Stability away from Γ wasn't calculated. Intensities are areas, averaged over directions and for a mole of the formula as it's written. A relative one has the largest as 100, and is null where symmetry forbids the line. Only the main shares of the kinetic energy are given.", "The values leave out spin–orbit coupling.", "The remaining notes are on the crystal's structure and ground state.", "In our tests on compounds of Rh, Ir, Pd, Pt or Au with oxygen or a halogen, the gap in r²SCAN was typically 30 to 50% narrower than HSE06's, which may itself be too wide.", "With spin–orbit coupling a gap in r²SCAN is usually too narrow, so it needn't be nearer the real one than the gap without."], "structure": {"cell": {"a": 9.444}, "sites": [["Ca", "24d", 0, 0.25, 0.25], ["Pt", "4a", 0, 0, 0], ["O", "8c", 0.25, 0.25, 0.25], ["O", "24e", 0.2206, 0, 0]], "relaxed_in": "r²SCAN", "starting_structure": "a guess, made by putting other elements into another crystal's structure, and relaxing or resizing it with learned potentials"}, "values": {"infrared_active_lines": 6, "strongest_line_cm-1": 342, "its_intensity_km_per_mol": 5060, "total_intensity_km_per_mol": 8886, "highest_polar_longitudinal_frequency_cm-1": 582, "lines": [{"frequency_cm-1": 145, "symmetry": "T2u", "relative_intensity": null, "raman_active": false, "kinetic_energy": "Ca 98%"}, {"frequency_cm-1": 148, "symmetry": "T1u", "relative_intensity": 12, "raman_active": false, "kinetic_energy": "Pt 46%, Ca 40%"}, {"frequency_cm-1": 180, "symmetry": "T2u", "relative_intensity": null, "raman_active": false, "kinetic_energy": "Ca 91%"}, {"frequency_cm-1": 207, "symmetry": "Eu", "relative_intensity": null, "raman_active": false, "kinetic_energy": "Ca 100%"}, {"frequency_cm-1": 281, "symmetry": "T1u", "relative_intensity": 8, "raman_active": false, "kinetic_energy": "Ca 90%"}, {"frequency_cm-1": 303, "symmetry": "T1u", "relative_intensity": 5, "raman_active": false, "kinetic_energy": "Ca 96%"}, {"frequency_cm-1": 335, "symmetry": "T1g", "relative_intensity": null, "raman_active": false, "kinetic_energy": "O 100%", "motion": "turns PtO₆ groups"}, {"frequency_cm-1": 342, "symmetry": "T1u", "relative_intensity": 100, "raman_active": false, "kinetic_energy": "O 80%, Ca 20%"}, {"frequency_cm-1": 345, "symmetry": "T2g", "relative_intensity": null, "raman_active": true, "kinetic_energy": "O 100%"}, {"frequency_cm-1": 382, "symmetry": "T2u", "relative_intensity": null, "raman_active": false, "kinetic_energy": "O 89%", "motion": "bends PtO₆ groups"}, {"frequency_cm-1": 399, "symmetry": "A2u", "relative_intensity": null, "raman_active": false, "kinetic_energy": "Ca 100%"}, {"frequency_cm-1": 402, "symmetry": "T1u", "relative_intensity": 5, "raman_active": false, "kinetic_energy": "O 96%", "motion": "bends PtO₆ groups"}, {"frequency_cm-1": 452, "symmetry": "T1u", "relative_intensity": 46, "raman_active": false, "kinetic_energy": "O 75%, Pt 16%", "motion": "stretches Pt–O antisymmetrically"}, {"frequency_cm-1": 475, "symmetry": "Eg", "relative_intensity": null, "raman_active": true, "kinetic_energy": "O 100%", "motion": "stretches Pt–O antisymmetrically"}, {"frequency_cm-1": 486, "symmetry": "T2g", "relative_intensity": null, "raman_active": true, "kinetic_energy": "O 100%", "motion": "bends PtO₆ groups"}, {"frequency_cm-1": 527, "symmetry": "A1g", "relative_intensity": null, "raman_active": true, "kinetic_energy": "O 100%", "motion": "stretches Pt–O symmetrically"}]}, "ground_state": {"method": "r²SCAN", "program": "dft", "energy_above_hull_meV_per_atom": 0, "magnetic_order": "none"}, "notes_on_the_results": {"notes": ["The Born charges, as means over directions and each element's atoms, are 2.35 for Ca, 2.06 for Pt and −2.02 for O. A line's dipole needn't follow from the mean Born charges, since their principal values run from 1.35 to 3.29 for Ca and from −2.45 to −1.68 for O. A flat surface's strongest phonon polariton, at which the permittivity is −1, lies at 549 cm⁻¹, and most of its motion is that of lines of higher frequency than the one at 342 cm⁻¹."]}, "run_times": {"this_property": ["r²SCAN DFPT Γ-point phonons, permittivity and Born charges with their ground state (15 atoms, 4×4×4 k-mesh, further k-points of its own for the field's response): 23 s on 16 vCPUs (AMD EPYC)."]}}